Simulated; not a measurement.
{"material": "amorphous Ge₂₀Sb₁₁Te₃₅.₉Se₃₃.₁", "family": "chalcogenide glasses", "design": {"Ge": 20, "As": 0, "Sb": 11, "Si": 0, "Ga": 0, "chalcogens": {"Te": 52, "Se": 48}}, "nominal_atomic_percent": {"Ge": 20, "Sb": 11, "Te": 35.88, "Se": 33.12}, "method": "One small cell of this glass, which a learned potential quenched from the melt. r²SCAN-D3 in the DFT code relaxed the atoms without spin, in a cell whose volume the potential had set, and HSE06 was run on the result. A gap lies between a cell's highest filled and lowest empty levels at Γ. The gap without tail states leaves about four orbitals per hundred atoms out of each band. The formation energy is from the elements' crystals, with no correction. The quench is many orders of magnitude faster than any real melt's, and the glass has no hydrogen or pores, so a deposited film may be denser or lighter. This composition may crystallise or unmix when it is really melted. In tests r²SCAN-D3 lowered the potential's resting cells by 20 to 75 meV/atom, so the potential's structures are approximate.", "check_against_measurements": "None of these values has been checked against measurements.", "atoms_in_the_cell": {"Ge": 16, "Sb": 8, "Se": 26, "Te": 28}, "shows_crystalline_order": false, "formation_energy_ev_per_atom": -0.071, "r2scan_gap_ev": 0.379, "r2scan_gap_without_tail_states_ev": 1.276, "hse06_gap_ev": 0.655, "hse06_gap_without_tail_states_ev": 1.701, "relaxation": {"converged": true, "steps": 22, "energy_change_ev": -1.988, "largest_force_left_ev_per_angstrom": 0.04}, "structure_from_the_learned_potential": {"cubic_cell_side_angstrom": 13.764, "positions_angstrom": {"Ge": [[8.546, 8.398, 9.825], [1.385, 13.102, 11.781], [3.507, 7.702, 8.13], [11.561, 1.223, 3.711], [1.256, 7.151, 10.528], [8.867, 12.691, 5.105], [11.396, 7.415, 10.607], [1.565, 13.447, 8.874], [12.107, 4.12, 1.575], [2.881, 10.957, 3.221], [2.793, 9.884, 5.488], [4.672, 7.047, 4.2], [6.642, 2.927, 11.039], [10.074, 4.058, 12.327], [8.936, 4.486, 8.736], [7.395, 8.227, 2.338]], "Sb": [[0.665, 13.08, 5.591], [5.461, 0.471, 3.628], [3.343, 10.672, 13.581], [12.169, 10.728, 3.506], [8.207, 6.486, 5.75], [12.419, 11.451, 10.011], [7.853, 2.133, 0.597], [12.993, 3.76, 6.507]], "Se": [[2.502, 7.549, 5.018], [10.327, 1.807, 12.898], [2.095, 11.486, 10.151], [9.391, 4.256, 6.419], [2.615, 13.181, 13.74], [7.652, 4.525, 12.584], [6.284, 1.359, 5.945], [8.838, 9.974, 1.562], [4.71, 3.816, 10.008], [12.997, 13.437, 8.385], [8.159, 2.301, 9.338], [2.822, 13.683, 6.932], [0.601, 10.473, 6.212], [1.079, 4.778, 10.902], [1.996, 13.159, 3.322], [0.988, 7.789, 8.287], [6.176, 8.921, 4.305], [10.994, 5.618, 0.11], [13.313, 8.297, 11.769], [10.625, 8.537, 8.606], [1.791, 1.334, 10.552], [12.865, 12.707, 12.261], [4.169, 9.988, 7.411], [9.482, 7.897, 11.958], [10.376, 3.152, 2.94], [4.846, 11.187, 1.88]], "Te": [[1.311, 9.685, 1.541], [9.987, 10.354, 5.304], [2.071, 3.191, 0.98], [6.844, 12.783, 6.758], [6.789, 10.356, 9.744], [12.544, 6.202, 5.134], [6.157, 0.87, 12.515], [5.648, 5.119, 5.662], [5.543, 2.924, 2.302], [11.577, 13.041, 1.961], [10.538, 0.686, 6.028], [11.167, 8.94, 1.547], [6.916, 10.81, 12.443], [9.418, 12.047, 12.552], [3.088, 3.597, 4.917], [0.061, 5.693, 2.786], [1.923, 4.085, 7.351], [13.382, 2.334, 0.127], [7.093, 6.368, 9.044], [3.672, 7.953, 10.897], [11.338, 4.735, 10.009], [3.264, 4.31, 12.224], [8.667, 6.078, 2.968], [5.791, 7.802, 0.303], [0.195, 2.257, 4.252], [4.144, 6.192, 1.752], [9.778, 12.49, 9.879], [7.995, 13.391, 2.668]]}}, "structure_relaxed_by_dft": {"cubic_cell_side_angstrom": 13.764, "positions_angstrom": {"Ge": [[8.764, 8.542, 9.628], [1.617, 12.946, 11.753], [3.406, 7.316, 7.907], [11.259, 1.429, 3.802], [1.403, 7.005, 10.498], [8.413, 12.787, 4.857], [11.482, 7.552, 10.577], [1.598, 13.326, 8.794], [12.29, 4.2, 1.6], [2.437, 10.682, 3.277], [2.439, 9.647, 5.531], [4.745, 7.039, 4.231], [6.828, 2.99, 11.255], [10.269, 4.09, 12.517], [8.926, 4.71, 8.824], [7.59, 8.326, 2.484]], "Sb": [[0.191, 12.669, 5.608], [4.896, 1.236, 3.638], [3.307, 10.29, 13.729], [11.911, 11.13, 3.555], [8.185, 6.832, 5.894], [12.442, 11.583, 10.116], [7.911, 1.519, 0.797], [13.352, 3.782, 6.627]], "Se": [[2.506, 7.281, 5.086], [10.986, 1.938, 12.722], [2.016, 11.315, 10.031], [9.584, 4.648, 6.584], [2.964, 12.869, 13.66], [7.943, 4.56, 12.707], [5.869, 1.351, 6.055], [8.814, 10.082, 1.407], [4.96, 3.968, 10.183], [12.998, 13.562, 8.507], [8.263, 2.5, 9.398], [2.485, 13.413, 6.645], [0.204, 10.063, 6.188], [1.306, 4.637, 11.068], [1.471, 12.824, 3.294], [0.845, 7.178, 8.246], [6.24, 8.916, 4.444], [11.238, 5.742, 0.127], [13.43, 8.18, 11.726], [10.9, 8.46, 8.448], [2.235, 1.109, 10.468], [13.107, 12.706, 12.373], [3.905, 9.783, 7.338], [9.672, 8.4, 11.849], [10.36, 3.364, 2.762], [4.536, 10.763, 2.192]], "Te": [[1.1, 9.27, 1.522], [9.636, 10.531, 5.188], [2.393, 2.968, 1.137], [6.211, 12.618, 6.256], [6.934, 10.451, 9.549], [12.614, 6.091, 5.134], [5.86, 1.043, 12.607], [5.867, 5.228, 5.694], [6.433, 3.252, 2.471], [11.135, 13.335, 2.02], [9.825, 0.937, 5.885], [11.288, 9.439, 1.388], [7.019, 10.592, 12.23], [9.206, 12.455, 12.566], [3.15, 3.644, 4.079], [0.188, 5.797, 2.82], [2.373, 3.725, 6.805], [13.573, 2.253, 0.38], [7.145, 6.513, 9.331], [3.724, 7.945, 10.835], [11.27, 4.906, 10.141], [3.445, 4.355, 12.351], [9.122, 6.449, 3.256], [6.143, 7.721, 0.403], [13.702, 2.058, 4.451], [4.164, 6.394, 1.771], [9.863, 12.827, 10.001], [7.178, 13.09, 2.523]]}}, "run_times": ["a learned potential's quench at 0.5 K/ps in LAMMPS, 4 melts to a run, 4 runs (399 to 401 atoms): 4,671 to 7,175 s each on 4 vCPUs (AMD EPYC, Intel Xeon).", "a learned potential's quench of 6 small cells in LAMMPS (78 atoms): 210 s on 4 vCPUs (AMD EPYC).", "r²SCAN-D3 relaxation, 6 runs (78 to 82 atoms): 235 to 442 s each on 16 vCPUs (Intel Xeon).", "r²SCAN-D3 single point, 6 runs (78 to 82 atoms): 13 to 33 s each on 16 vCPUs (Intel Xeon).", "HSE06 single point, 6 runs (78 to 82 atoms): 53 to 115 s each on 16 vCPUs (Intel Xeon)."]}